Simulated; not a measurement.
{"series": "Al clusters on bare β-Si₃N₄(0001)", "what_changes": "the number of atoms", "about": "These values are gathered from the members' own records, and the series may have further members that aren't given here. A pair of members is compared in the methods that have both. The methods disagree on it if two put it in opposite orders, each by more than any stated margin, and it's otherwise too close to tell if one is within that margin. Signs are counted likewise. A percentage is null where the mean size is within the margin. Agreement between methods doesn't show that they're right.", "quantities": [{"quantity": "binding of the last atom, against a lone adatom, in eV", "methods_and_checks": ["Slab DFT in our DFT code, on the lowest flat and heaped clusters that a search with learned potentials and DFT found. Each semilocal method relaxed those, and any hybrid's or VASP's values are single points. A positive binding is a gain. One that breaks or much stretches a bond of the slab counts as reacted, and is used only where no other was found, or where most clusters react. A cluster is heaped if an atom sits on top of others, or stands over 1.2 Å above one and clearly further from the slab, so an upright one counts. Any other is called flat, and can be tilted, puckered or even three-dimensional. Either may be a saddle. This method missed our own marks against measurements. In r²SCAN+rVV10, dimers' binding on metals had a median error of 47% (0.09 eV; always guessing the measured median gives 34%), too strong in 6 of 14, with the right sign in 10 of 11 changes over 0.1 eV. Lone atoms' binding, nearly all on metals, had a median error of 26% (0.53 eV; always guessing the measured median gives 15%), too strong in 21 of 26, with the right sign in 48 of 62 changes over 0.1 eV. Whether the flat cluster of six is the lower gave the observed wetting in 50 of 59 pairs, and wrongly said 'wets' in 9 and 'does not wet' in 0, while guessing that metals alone are wetted gets 50. No nitride, silica or passivated face was among these. The search can miss a form's lowest cluster, and the slab, its mesh or a sheet's cell can be too small. A search of twice the effort from another seed, on 25 random pairs whose surface mostly stays intact, ended over 0.1 eV lower for 8 of 129 structures and as much higher for 1 (by at most 1.2 eV, or 11% of that one's binding against free atoms). It found 6 forms that the first hadn't, and missed 3. With a denser mesh (and a metal one layer thicker) or a wider sheet, the binding per atom of 12 clusters of four against free atoms moved by at most 0.09 eV (2%). Heaped less flat moved by at most 0.11 eV (10% of its mean size), but for one case whose new search missed the lowest heap, by 2.0 eV."], "members": [{"member": "2 atoms", "note": "Its own record lists doubts.", "r²SCAN+rVV10": -1.58, "PBEsol": -0.96, "rev-vdW-DF2": -0.68, "HSE06+D3(BJ)": -1.33}, {"member": "3 atoms", "note": "Its own record lists doubts.", "r²SCAN+rVV10": 0.2, "PBEsol": 0.35, "rev-vdW-DF2": 0.4}, {"member": "4 atoms", "note": "Its own record lists doubts.", "r²SCAN+rVV10": -1.3}, {"member": "5 atoms", "note": "Its own record lists doubts.", "r²SCAN+rVV10": -0.72}, {"member": "6 atoms", "note": "Its flat form's atoms differ in height by 0.8 Å, so that form isn't a level layer. Its own record lists doubts.", "r²SCAN+rVV10": -0.58, "PBEsol": -0.03, "rev-vdW-DF2": -0.09}], "agreement": {"margin": 0.05, "all methods": {"on_each_member's_sign": {"agree": 2, "disagree": 0, "too_close_to_tell": 1}, "on_each_pair's_order": {"agree": 3, "disagree": 0}}, "PBEsol against r²SCAN+rVV10": {"on_each_member's_sign": {"agree": 2, "disagree": 0, "too_close_to_tell": 1}, "on_each_pair's_order": {"agree": 3, "disagree": 0}, "mean_difference": 0.44, "mean_absolute_difference_as_percent_of_the_mean_size": 55.9, "mean_absolute_difference_in_changes_between_members_as_percent_of_their_mean_size": 26.4}, "rev-vdW-DF2 against r²SCAN+rVV10": {"on_each_member's_sign": {"agree": 3, "disagree": 0}, "on_each_pair's_order": {"agree": 3, "disagree": 0}, "mean_difference": 0.53, "mean_absolute_difference_as_percent_of_the_mean_size": 67.4, "mean_absolute_difference_in_changes_between_members_as_percent_of_their_mean_size": 39.3}}}, {"quantity": "energy per atom over the bulk metal, in eV", "methods_and_checks": ["Slab DFT in our DFT code, on the lowest flat and heaped clusters that a search with learned potentials and DFT found. Each semilocal method relaxed those, and any hybrid's or VASP's values are single points. A positive binding is a gain. One that breaks or much stretches a bond of the slab counts as reacted, and is used only where no other was found, or where most clusters react. A cluster is heaped if an atom sits on top of others, or stands over 1.2 Å above one and clearly further from the slab, so an upright one counts. Any other is called flat, and can be tilted, puckered or even three-dimensional. Either may be a saddle. This method missed our own marks against measurements. In r²SCAN+rVV10, dimers' binding on metals had a median error of 47% (0.09 eV; always guessing the measured median gives 34%), too strong in 6 of 14, with the right sign in 10 of 11 changes over 0.1 eV. Lone atoms' binding, nearly all on metals, had a median error of 26% (0.53 eV; always guessing the measured median gives 15%), too strong in 21 of 26, with the right sign in 48 of 62 changes over 0.1 eV. Whether the flat cluster of six is the lower gave the observed wetting in 50 of 59 pairs, and wrongly said 'wets' in 9 and 'does not wet' in 0, while guessing that metals alone are wetted gets 50. No nitride, silica or passivated face was among these. The search can miss a form's lowest cluster, and the slab, its mesh or a sheet's cell can be too small. A search of twice the effort from another seed, on 25 random pairs whose surface mostly stays intact, ended over 0.1 eV lower for 8 of 129 structures and as much higher for 1 (by at most 1.2 eV, or 11% of that one's binding against free atoms). It found 6 forms that the first hadn't, and missed 3. With a denser mesh (and a metal one layer thicker) or a wider sheet, the binding per atom of 12 clusters of four against free atoms moved by at most 0.09 eV (2%). Heaped less flat moved by at most 0.11 eV (10% of its mean size), but for one case whose new search missed the lowest heap, by 2.0 eV."], "members": [{"member": "2 atoms", "note": "Its own record lists doubts.", "r²SCAN+rVV10": -0.66, "PBEsol": -0.58, "rev-vdW-DF2": -0.8}, {"member": "3 atoms", "note": "Its own record lists doubts.", "r²SCAN+rVV10": -0.99, "PBEsol": -0.86, "rev-vdW-DF2": -1.05}, {"member": "4 atoms", "note": "Its own record lists doubts.", "r²SCAN+rVV10": -0.77}, {"member": "5 atoms", "note": "Its own record lists doubts.", "r²SCAN+rVV10": -0.76, "PBEsol": -0.69, "rev-vdW-DF2": -0.87}, {"member": "6 atoms", "note": "Its flat form's atoms differ in height by 0.8 Å, so that form isn't a level layer. Its own record lists doubts.", "r²SCAN+rVV10": -0.78, "PBEsol": -0.74, "rev-vdW-DF2": -0.9}], "agreement": {"margin": 0.04, "all methods": {"on_each_member's_sign": {"agree": 4, "disagree": 0}, "on_each_pair's_order": {"agree": 5, "disagree": 0, "too_close_to_tell": 1}}, "PBEsol against r²SCAN+rVV10": {"on_each_member's_sign": {"agree": 4, "disagree": 0}, "on_each_pair's_order": {"agree": 5, "disagree": 0, "too_close_to_tell": 1}, "mean_difference": 0.08, "mean_absolute_difference_as_percent_of_the_mean_size": 10.0, "mean_absolute_difference_in_changes_between_members_as_percent_of_their_mean_size": 27.7}, "rev-vdW-DF2 against r²SCAN+rVV10": {"on_each_member's_sign": {"agree": 4, "disagree": 0}, "on_each_pair's_order": {"agree": 5, "disagree": 0, "too_close_to_tell": 1}, "mean_difference": -0.108, "mean_absolute_difference_as_percent_of_the_mean_size": 13.5, "mean_absolute_difference_in_changes_between_members_as_percent_of_their_mean_size": 24.8}}}, {"quantity": "heaped less flat, for the whole cluster (positive if flat is lower), in eV", "methods_and_checks": ["Slab DFT in our DFT code, on the lowest flat and heaped clusters that a search with learned potentials and DFT found. Each semilocal method relaxed those, and any hybrid's or VASP's values are single points. A positive binding is a gain. One that breaks or much stretches a bond of the slab counts as reacted, and is used only where no other was found, or where most clusters react. A cluster is heaped if an atom sits on top of others, or stands over 1.2 Å above one and clearly further from the slab, so an upright one counts. Any other is called flat, and can be tilted, puckered or even three-dimensional. Either may be a saddle. This method missed our own marks against measurements. In r²SCAN+rVV10, dimers' binding on metals had a median error of 47% (0.09 eV; always guessing the measured median gives 34%), too strong in 6 of 14, with the right sign in 10 of 11 changes over 0.1 eV. Lone atoms' binding, nearly all on metals, had a median error of 26% (0.53 eV; always guessing the measured median gives 15%), too strong in 21 of 26, with the right sign in 48 of 62 changes over 0.1 eV. Whether the flat cluster of six is the lower gave the observed wetting in 50 of 59 pairs, and wrongly said 'wets' in 9 and 'does not wet' in 0, while guessing that metals alone are wetted gets 50. No nitride, silica or passivated face was among these. The search can miss a form's lowest cluster, and the slab, its mesh or a sheet's cell can be too small. A search of twice the effort from another seed, on 25 random pairs whose surface mostly stays intact, ended over 0.1 eV lower for 8 of 129 structures and as much higher for 1 (by at most 1.2 eV, or 11% of that one's binding against free atoms). It found 6 forms that the first hadn't, and missed 3. With a denser mesh (and a metal one layer thicker) or a wider sheet, the binding per atom of 12 clusters of four against free atoms moved by at most 0.09 eV (2%). Heaped less flat moved by at most 0.11 eV (10% of its mean size), but for one case whose new search missed the lowest heap, by 2.0 eV."], "members": [{"member": "3 atoms", "note": "Its own record lists doubts.", "r²SCAN+rVV10": 2.75, "PBEsol": 2.7, "rev-vdW-DF2": 2.55}, {"member": "4 atoms", "note": "Its own record lists doubts.", "r²SCAN+rVV10": 0.56, "HSE06+D3(BJ)": 0.4}, {"member": "5 atoms", "note": "Its own record lists doubts.", "r²SCAN+rVV10": 0.68, "PBEsol": 0.63}, {"member": "6 atoms", "note": "Its flat form's atoms differ in height by 0.8 Å, so that form isn't a level layer. Its own record lists doubts.", "r²SCAN+rVV10": 0.68, "PBEsol": 0.68, "rev-vdW-DF2": 0.63, "HSE06+D3(BJ)": 0.71}], "agreement": {"margin": 0.05, "all methods": {"on_each_member's_sign": {"agree": 4, "disagree": 0}, "on_each_pair's_order": {"agree": 3, "disagree": 0, "too_close_to_tell": 1}}, "PBEsol against r²SCAN+rVV10": {"on_each_member's_sign": {"agree": 3, "disagree": 0}, "on_each_pair's_order": {"agree": 2, "disagree": 0, "too_close_to_tell": 1}, "mean_difference": -0.0333, "mean_absolute_difference_as_percent_of_the_mean_size": 2.4, "mean_absolute_difference_in_changes_between_members_as_percent_of_their_mean_size": 2.4}, "rev-vdW-DF2 against r²SCAN+rVV10": {"on_each_member's_sign": {"agree": 2, "disagree": 0}, "on_each_pair's_order": {"agree": 1, "disagree": 0}, "mean_difference": -0.125, "mean_absolute_difference_as_percent_of_the_mean_size": 7.3, "mean_absolute_difference_in_changes_between_members_as_percent_of_their_mean_size": 7.2}, "HSE06+D3(BJ) against r²SCAN+rVV10": {"on_each_member's_sign": {"agree": 2, "disagree": 0}, "on_each_pair's_order": {"agree": 1, "disagree": 0}, "mean_difference": -0.065, "mean_absolute_difference_as_percent_of_the_mean_size": 15.3, "mean_absolute_difference_in_changes_between_members_as_percent_of_their_mean_size": 158.3}}}]}